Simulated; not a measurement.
{"material": "amorphous Al₅₇Si₄₃ oxynitride with 39% N", "family": "silicate, aluminate and oxynitride glasses", "design": {"Al": 57, "Mg": 0, "Sr": 0, "La": 0, "Y": 0, "Sc": 0, "Ta": 0, "Ti": 0, "nitrogen": 39}, "nominal_atomic_percent": {"Al": 23.41, "Si": 17.66, "O": 35.95, "N": 22.98}, "method": "One small cell of this glass, which a learned potential quenched from the melt. r²SCAN in the DFT code relaxed the atoms without spin, in a cell whose volume the potential had set, and HSE06 was run on the result. A gap lies between a cell's highest filled and lowest empty levels at Γ, so tail and defect states count. The formation energy is from the elements' crystals and O₂ and N₂ molecules, with no correction. The quench is many orders of magnitude faster than any real melt's, and the glass has no hydrogen or pores, so a deposited film may be denser or lighter. This composition may crystallise, unmix or lose nitrogen when it is really melted.", "check_against_measurements": "None of these values has been checked against measurements.", "atoms_in_the_cell": {"Al": 18, "N": 18, "O": 28, "Si": 14}, "shows_crystalline_order": false, "formation_energy_ev_per_atom": -2.245, "r2scan_gap_ev": 3.435, "hse06_gap_ev": 4.357, "relaxation": {"converged": true, "steps": 4, "energy_change_ev": -0.074, "largest_force_left_ev_per_angstrom": 0.043}, "structure_from_the_learned_potential": {"cubic_cell_side_angstrom": 9.723, "positions_angstrom": {"Al": [[4.165, 6.368, 8.321], [1.788, 5.809, 6.272], [2.524, 4.187, 8.697], [0.973, 8.73, 0.514], [7.286, 1.591, 3.934], [1.408, 1.364, 7.959], [4.157, 9.364, 9.201], [8.563, 4.753, 6.293], [1.115, 7.728, 3.687], [9.615, 8.07, 7.043], [4.696, 4.85, 1.097], [2.514, 4.938, 3.472], [3.598, 7.55, 5.416], [0.633, 0.906, 2.794], [5.963, 1.992, 1.189], [7.681, 9.044, 1.833], [7.757, 4.592, 0.913], [3.468, 7.336, 1.762]], "N": [[4.502, 1.124, 0.601], [0.156, 5.959, 7.079], [7.53, 3.314, 7.073], [6.539, 3.199, 4.475], [2.241, 0.103, 9.322], [5.513, 7.773, 5.484], [5.986, 6.503, 8.005], [4.353, 7.526, 0.111], [7.605, 6.143, 5.511], [3.725, 3.841, 4.414], [2.288, 6.511, 4.574], [3.55, 9.366, 5.559], [0.19, 7.828, 8.906], [5.34, 9.416, 7.773], [7.266, 7.939, 3.297], [2.189, 1.932, 6.222], [6.399, 0.898, 5.498], [6.992, 8.473, 0.188]], "O": [[5.588, 5.661, 3.607], [9.516, 4.136, 4.996], [0.942, 9.599, 6.796], [9.115, 1.978, 3.548], [6.28, 5.71, 0.873], [8.73, 5.314, 9.461], [2.426, 2.561, 9.151], [1.365, 9.659, 4.114], [7.25, 2.983, 0.158], [3.402, 5.558, 2.031], [1.201, 3.979, 2.897], [1.624, 5.482, 9.321], [5.317, 3.507, 2.086], [8.281, 4.183, 2.48], [9.535, 6.62, 3.212], [4.463, 7.919, 3.08], [7.68, 0.923, 8.507], [9.448, 9.506, 1.708], [1.857, 7.994, 1.952], [1.948, 1.568, 1.905], [9.48, 8.025, 5.179], [9.72, 2.353, 8.435], [4.118, 4.767, 9.171], [3.115, 6.843, 7.019], [6.924, 0.952, 2.298], [7.726, 8.331, 7.175], [4.798, 2.866, 6.679], [2.617, 4.331, 6.896]], "Si": [[6.937, 9.261, 8.371], [2.834, 1.424, 0.581], [6.692, 7.057, 6.581], [5.309, 4.049, 3.765], [8.42, 7.086, 4.287], [0.227, 6.15, 8.814], [6.31, 2.582, 6.067], [5.787, 7.297, 3.774], [2.044, 0.378, 5.602], [3.349, 3.131, 5.937], [9.457, 3.697, 3.462], [5.189, 9.53, 6.058], [6.098, 7.076, 9.632], [8.112, 2.48, 8.438]]}}, "structure_relaxed_by_dft": {"cubic_cell_side_angstrom": 9.723, "positions_angstrom": {"Al": [[4.151, 6.372, 8.323], [1.773, 5.811, 6.275], [2.522, 4.183, 8.711], [0.969, 8.728, 0.512], [7.276, 1.592, 3.937], [1.41, 1.356, 7.966], [4.14, 9.363, 9.191], [8.552, 4.762, 6.284], [1.109, 7.727, 3.695], [9.614, 8.069, 7.047], [4.707, 4.866, 1.091], [2.523, 4.947, 3.471], [3.593, 7.552, 5.432], [0.638, 0.915, 2.808], [5.96, 1.997, 1.186], [7.678, 9.05, 1.83], [7.773, 4.592, 0.908], [3.474, 7.348, 1.761]], "N": [[4.504, 1.12, 0.591], [0.141, 5.968, 7.073], [7.54, 3.295, 7.067], [6.536, 3.202, 4.488], [2.242, 0.1, 9.329], [5.504, 7.768, 5.484], [5.982, 6.506, 8.006], [4.347, 7.514, 0.108], [7.593, 6.148, 5.487], [3.726, 3.853, 4.417], [2.287, 6.507, 4.577], [3.549, 9.368, 5.564], [0.177, 7.823, 8.915], [5.327, 9.411, 7.767], [7.282, 7.94, 3.295], [2.177, 1.933, 6.228], [6.418, 0.889, 5.502], [6.997, 8.469, 0.186]], "O": [[5.586, 5.671, 3.608], [9.526, 4.157, 4.996], [0.964, 9.579, 6.805], [9.124, 1.99, 3.556], [6.29, 5.727, 0.886], [8.73, 5.301, 9.441], [2.422, 2.56, 9.171], [1.362, 9.653, 4.118], [7.256, 2.982, 0.163], [3.408, 5.569, 2.022], [1.204, 3.991, 2.89], [1.625, 5.492, 9.31], [5.314, 3.518, 2.087], [8.291, 4.194, 2.476], [9.538, 6.62, 3.188], [4.508, 7.939, 3.032], [7.663, 0.914, 8.524], [9.448, 9.51, 1.724], [1.859, 7.99, 1.954], [1.96, 1.556, 1.92], [9.495, 8.007, 5.172], [9.713, 2.34, 8.459], [4.131, 4.754, 9.163], [3.103, 6.852, 7.029], [6.921, 0.961, 2.294], [7.714, 8.323, 7.176], [4.788, 2.817, 6.661], [2.618, 4.332, 6.901]], "Si": [[6.921, 9.252, 8.366], [2.833, 1.414, 0.588], [6.684, 7.053, 6.574], [5.313, 4.06, 3.776], [8.435, 7.085, 4.278], [0.224, 6.15, 8.8], [6.31, 2.573, 6.076], [5.793, 7.306, 3.774], [2.04, 0.379, 5.604], [3.343, 3.132, 5.936], [9.463, 3.71, 3.466], [5.196, 9.523, 6.048], [6.085, 7.085, 9.632], [8.109, 2.466, 8.437]]}}, "run_times": ["a learned potential's quench at 7 K/ps in LAMMPS, 4 melts to a run, 4 runs (397 to 402 atoms): 3,713 to 5,318 s each on 4 vCPUs (AMD EPYC).", "a learned potential's quench of 6 small cells in LAMMPS (78 atoms): 305 s on 4 vCPUs (AMD EPYC).", "r²SCAN relaxation, 6 runs (78 to 80 atoms): 10 to 17 s each on 16 vCPUs (AMD EPYC, Intel Xeon).", "r²SCAN single point, 6 runs (78 to 80 atoms): 4 to 7 s each on 16 vCPUs (AMD EPYC, Intel Xeon).", "HSE06 single point, 6 runs (78 to 80 atoms): 10 to 17 s each on 16 vCPUs (AMD EPYC, Intel Xeon)."]}